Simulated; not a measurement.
{"formula": "K2ZrTeS2", "space_group": "Cmcm", "property": "orbital make-up of the electronic states", "method": {"name": "r²SCAN+rVV10, with Löwdin's projections of the states", "program": "our DFT code", "known_error": "In our tests on 61 crystals, our DFT code and VASP agreed within 0.05 eV on a centre and 1 point on a share nine times in ten, but another choice of orbitals often changes a share by 10 to 60% of itself, and typically moves a centre by 0.1 eV, or by 0.3 for an early metal's d and 0.7 for a metal's p."}, "notes": ["Our DFT code projects the states on free atoms' orbitals, made orthogonal by Löwdin's method, and our own script averages over energy, so counts and shares are approximate.", "A shell's centre is the mean energy of the middle 80% of its filled states, over all its element's atoms, and its marks are the means around their 10% and 90% points. Its count includes its share of the bonds, so a formally empty shell has one too.", "Energies are from the valence-band top, and states are counted down to −17 eV. A shell may have gaps between its marks, so its centre is a mean and needn't be a level. Weight in a distant band can pull a mark far out, and the centre too.", "The shares of the highest filled and the lowest empty state are means over any states that are degenerate with them. Those within 0.3 eV can differ, since a flatter band nearby can outweigh that state.", "The rest of the states lies in shells that aren't named, such as most elements' outer s, or in no orbital, as between the atoms. Most metals' empty p shells aren't projected on, so their neighbours' counts and shares take in part of that weight.", "These states are calculated without spin–orbit coupling, which would split Te 5p.", "The remaining notes are on the crystal's structure and ground state.", "The gap in r²SCAN+rVV10 is typically 20 to 30% too narrow, by our tests."], "values": {"filled_shells": {"K 3p": {"electrons_per_atom": 6.0, "centre_eV": -13.89, "lower_mark_eV": -14.0, "upper_mark_eV": -13.8}, "Zr 4d": {"electrons_per_atom": 2.7, "centre_eV": null, "lower_mark_eV": null, "upper_mark_eV": -1.2}, "Te 5s": {"electrons_per_atom": 1.8, "centre_eV": -9.8, "lower_mark_eV": -9.9, "upper_mark_eV": -9.4}, "Te 5p": {"electrons_per_atom": 4.8, "centre_eV": -1.27, "lower_mark_eV": -2.3, "upper_mark_eV": -0.5}, "S 3p": {"electrons_per_atom": 4.9, "centre_eV": -2.6, "lower_mark_eV": -3.8, "upper_mark_eV": -1.2}}, "shares_within_0.3_eV_of_the_valence_band_top_percent": {"Te 5p": 73, "S 3p": 20, "Zr 4d": 4, "the rest": 3}, "shares_within_0.3_eV_of_the_conduction_band_bottom_percent": {"Zr 4d": 76, "S 3p": 11, "Te 5p": 2, "the rest": 10}, "shares_of_the_highest_filled_state_percent": {"Te 5p": 74, "S 3p": 23, "Zr 4d": 2, "the rest": 2}, "shares_of_the_lowest_empty_state_percent": {"Zr 4d": 75, "S 3p": 10, "Te 5p": 2, "the rest": 13}}, "structure": {"cell": {"a": 11.686, "b": 9.233, "c": 6.815}, "sites": [["K", "8g", 0.1705, 0.1876, 0.25], ["Zr", "4c", 0, 0.5749, 0.25], ["Te", "4c", 0, 0.8671, 0.25], ["S", "8e", 0.3525, 0, 0]], "relaxed_in": "r²SCAN+rVV10", "starting_structure": "a guess, made by putting other elements into another crystal's structure, and relaxing or resizing it with learned potentials"}, "ground_state": {"method": "r²SCAN+rVV10", "program": "our DFT code", "energy_above_hull_meV_per_atom": 0, "magnetic_order": "none"}, "notes_on_the_results": {"notes": ["Part of Zr 4d lies far down, among the s bands, which pull its lower mark down to −8.8 eV, and can pull its centre too, which comes out at −2.96 eV, so neither is given as a value.", "The highest energy at which K 3p holds most of the states is −13.80 eV, and the next band begins 0.90 eV above that."]}, "run_times": {"this_property": ["Our DFT code, r²SCAN+rVV10 single point with density of states (12 atoms, 4×4×4 k-mesh, 8×8×8 k-mesh for the density of states): 49 s on 16 vCPUs (Intel Xeon)."]}}